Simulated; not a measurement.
{"formula": "Sr7CaRh2O12", "space_group": "R32", "property": "magnetic ground state among collinear orders", "method": {"name": "r²SCAN", "program": "dft", "known_error": "On insulators without a U in our tests, it told rightly whether a magnet has a net moment or is an antiferromagnet in 124 of 135, missed measured ordered moments by 0.4 μB on average, and gave an order to 9 of 22 that really have none. Its competing phases and elements may have used one too. Put on one zero, their energies agreed within 0.13 meV per atom in nine of ten, but about one magnetic run in fifty ended in another state."}, "notes": ["The moments are spins alone, and a site's is that within a sphere whose radius is about 0.4 of its atom's shortest bond. That holds only a third to three quarters of a 4d or 5d ion's spin.", "A label such as O1 counts that element's sites, in the structure's order."], "caution": "Some of these results are doubtful; see the notes after them.", "values": {"magnetic_order": "ferromagnetic", "kind_of_order_is_decided_in_this_method": true, "net_moment_μB_per_formula_unit": 2.0, "magnetisation_T": 0.073, "site_moments_μB": {"Rh": 0.53, "O1": [0.09, 0.07, 0.01], "O2": [0.09, 0.06, 0.01]}, "list_of_orders_from_another_structure_or_filling": [{"order": "parallel spins", "energy_meV_per_magnetic_atom": 0}, {"order": "spins opposed in all of the Rh–Rh pairs at 5.74 Å and 1/3 at 5.91 Å", "energy_meV_per_magnetic_atom": 1.6}, {"order": "spins opposed in none of the Rh–Rh pairs at 5.74 Å and all at 5.91 Å", "energy_meV_per_magnetic_atom": 4.3}, {"order": "spins opposed in all of the Rh–Rh pairs at 5.74 Å and none at 5.91 Å", "energy_meV_per_magnetic_atom": 4.7}]}, "structure": {"cell": {"a": 9.723, "c": 11.646}, "sites": [["Sr", "3a", 0, 0, 0], ["Sr", "9d", 0.3672, 0, 0], ["Sr", "9e", 0.635, 0, 0.5], ["Ca", "3b", 0, 0, 0.5], ["Rh", "6c", 0, 0, 0.2536], ["O", "18f", 0.0252, 0.1828, 0.1523], ["O", "18f", 0.025, 0.8445, 0.6436]], "relaxed_in": "r²SCAN", "starting_structure": "a guess, made by putting other elements into another crystal's structure, and relaxing or resizing it with learned potentials"}, "ground_state": {"method": "r²SCAN", "program": "dft", "energy_above_hull_meV_per_atom": 2}, "notes_on_the_results": {"notes": ["By their coarse meshes of k-points, the list's energies can be several meV off.", "The runs in the list of orders had another structure, spin state or filling of the orbitals than the ground state, so their energies don't measure the coupling of its spins.", "This is the lowest state found from 17 collinear starts. The list's distances and energies, per Rh, are from rougher runs with fewer k-points, on one structure close to the final one. With the two compared states relaxed and with the full k-points, the best other state lies 1.6 meV per Rh higher. The list leaves out further states, from +6.1 up.", "Parallel spins gain 27 meV per Rh on leaving the crystal's symmetry, under which the electrons share a degenerate level's orbitals equally. That comes from filling some of those orbitals rather than others, together with the distortion, and mostly from the filling if the atoms hardly move.", "A distortion to a lower symmetry strains the crystal by up to 0.8% and shifts atoms by up to 0.04 Å, which is averaged out in the structure that is given. Before that averaging, Rh has 6 O at 2.01 to 2.08 Å.", "Without a U, the gap in r²SCAN of a compound with moments on an open d shell can be several times too narrow.", "The ground state leaves out spin–orbit coupling, which is strong on Rh, and can change or remove the moments, and with them the order and any gap."]}}